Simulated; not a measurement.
{"formula": "Mg4Pt4Si3", "space_group": "C2/c", "property": "plasma frequency and Fermi velocity", "method": {"name": "r²SCAN", "program": "The DFT code and BoltzTraP2 26.3.1", "known_error": "In our tests on 28 metals, its plasma frequencies missed the measured ones by 13% in the median and were mostly too high, most of all in the magnets Fe and FeSn, at 1.7 and 2.6 times the measured."}, "notes": ["BoltzTraP2 interpolated the bands from 3852 irreducible k-points. The sums over the Fermi surface are at 300 K, without spin–orbit coupling. The plasma frequency is Drude's, unscreened. All electrons are taken to have one mean free path λ, which isn't calculated. Correlations that make electrons heavier are left out."], "structure": {"cell": {"a": 19.954, "b": 5.312, "c": 7.392, "beta": 109.28}, "sites": [["Mg", "8f", 0.0678, 0.1396, 0.1737], ["Mg", "8f", 0.1702, 0.3777, 0.908], ["Pt", "8f", 0.0615, 0.3443, 0.526], ["Pt", "8f", 0.2186, 0.1473, 0.3083], ["Si", "4e", 0, 0.6069, 0.25], ["Si", "8f", 0.1678, 0.1343, 0.558]], "relaxed_in": "r²SCAN", "starting_structure": "a guess, made by putting other elements into another crystal's structure, and relaxing or resizing it with learned potentials"}, "values": {"plasma_frequency_eV": 2.85, "rms_fermi_velocity_1e5_m_per_s": 5.13, "resistivity_times_mean_free_path_1e-16_ohm_m2": 33.7, "lowest_plasma_frequency_eV": 2.29, "highest_plasma_frequency_eV": 3.68, "resistivity_times_mean_free_path_along_best_axis_1e-16_ohm_m2": 21.4, "resistivity_times_mean_free_path_along_worst_axis_1e-16_ohm_m2": 49.2}, "ground_state": {"method": "r²SCAN", "program": "dft", "energy_above_hull_meV_per_atom": 0, "magnetic_order": "none"}, "notes_on_the_results": {"notes": ["The plasma frequency is 3.68 eV at 13° from [10−1], 2.38 along b and 2.29 at 30° from the normal to the ab plane, with a root mean square of 2.85. On their own k-mesh, these sums have 0.20 states per eV and atom at the Fermi level.", "The resistivity times λ is 21.4 × 10⁻¹⁶ Ω m² at 15° from [10−1], 45.5 along b and 49.2 at 32° from the normal to the ab plane, with a harmonic mean of 33.7."]}, "run_times": {"this_property": ["r²SCAN single point with band energies, 13 runs (22 atoms, 144 k-points): from 15 s (bands at 58 k-points) to 73 s (bands at 963 k-points) on 16 vCPUs, summing to 9.3 min.", "BoltzTraP2, band interpolation and Boltzmann transport, 4 runs (22 atoms, 6 bands): from 3 s (58 irreducible k-points) to 9 s (1,332 irreducible k-points) on 4 vCPUs (AMD EPYC), summing to 20 s.", "BoltzTraP2, band interpolation and Boltzmann transport (22 atoms, 6 bands, 3,852 irreducible k-points): 54 s on 32 vCPUs (AMD EPYC).", "Together these used 3.0 vCPU-hours."]}}